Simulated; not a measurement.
{"material": "P6₃/mmc InSe(0001) on Fm-3m PbS(111)", "family": "junctions of semiconductors and insulators", "design": {"substrate": "PbS", "film": "InSe", "fit": 1}, "method": "One abrupt interface between two stoichiometric slabs in vacuum, at 0 K, with the film strained to the substrate. Indices are on the axes of each space group's standard setting. Each crystal was relaxed beforehand in r²SCAN+rVV10 in VASP. The learned potential PET-MAD ranked its faces and endings, and with D3 chose the arrangement, and but for magnetic metals and some other magnets set the film's thinning and inner displacements and each slab's far face, which DFT holds as they are. r²SCAN+rVV10 in our DFT code (PAW, 480 eV, dipole correction) relaxed up to 6 Å on each side of the interface, and the same atoms of each slab alone, for up to three pairs of endings. The values are those of the pair with the highest work of separation less the cost of its two cuts, which is the potential's less what the bare slabs gain in DFT. Band edges are those of the unstrained bulk crystals in HSE06, plus any spin–orbit shift, lined up by the atoms' potentials in each slab's middle, and followed to the interface along any field there. The spin–orbit shifts of PbS are HSE06's own, on that build. They're how far the whole zone's edges move, against the mean potential, when the coupling is turned on. The spin–orbit shifts of InSe are from r²SCAN in VASP.", "check_against_measurements": {"summary": "The valence offsets were compared with published measurements on 103 pairs, whatever face was measured, and the conduction offsets on 40, many of them derived from measured gaps. They were 0.91 and 0.93 eV off (root mean square). Half of the valence offsets were within 0.38 eV, but 19 missed by over 1 eV, and the worst by 3.9 eV. Sorted afterwards, those with a face that is said to be made neutral by a partly filled plane, or with a warning of a field, did no better than predicting no change, and those with a gap of over 6 eV were about 1.2 eV off. The work and the dipole are unchecked. About a fifth of the library was added after this comparison: most of its magnets, ordered alloys and semimetals, every crystal of over 24 atoms, and those with Pr, Nd or a noble gas.", "properties": {"valence offset": {"bar": "missed, with a mean error in a change of 0.92 eV, against a bar of 0.35 and 1.76 for predicting no change", "least_change_taken_as_resolved": "0.95 eV"}, "conduction offset": {"bar": "missed, with a mean error in a change of 0.70 eV, against a bar of 0.35 and 1.42 for predicting no change", "least_change_taken_as_resolved": "0.95 eV"}}}, "known_limit": "Our DFT code often warns that a k-mesh, which is shifted off Γ, lacks the crystal's symmetry. For 107 bulk crystals with that warning, the HSE06 gaps were within 0.1 eV of VASP's. Its effect on the slabs is untested.", "warnings": ["Nothing tests how far the two crystals would react in time, or whether this interface could be grown. Other faces, endings or oxygen contents can give very different values."], "caution": "Some of these results are doubtful; see the notes after them.", "substrate": {"formula": "PbS", "space_group": "Fm-3m", "lattice_lengths_A": [5.944, 5.944, 5.944], "face": "(111)", "cells_in_the_ending": 2, "outer_planes_before_relaxing": "Pb, S₂ at 1.7 Å", "on_the_relaxed_bare_face": "each element's outermost atom lies at a depth of 0.0 Å for Pb and 1.3 Å for S", "hse06_gap_eV": 0.3, "r2scan_rvv10_gap_without_spin_orbit_coupling_eV": 0.59, "spin_orbit_coupling_included": true, "bare_ionisation_energy_eV": 4.01, "bare_electron_affinity_eV": 3.71}, "film": {"formula": "InSe", "space_group": "P6_3/mmc", "lattice_lengths_A": [4.026, 4.026, 16.911], "face": "(0001)", "cells_in_the_ending": 1, "outer_planes_before_relaxing": "Se, In at 1.3 Å", "on_the_relaxed_bare_face": "each element's outermost atom lies at a depth of 0.0 Å for Se and 1.2 Å for In", "note": "The lattice lengths are the unstrained crystal's, and the bare levels the strained film's.", "hse06_gap_eV": 1.12, "r2scan_rvv10_gap_without_spin_orbit_coupling_eV": 0.81, "spin_orbit_coupling_included": true, "bare_ionisation_energy_eV": 5.74, "bare_electron_affinity_eV": 4.62}, "fit": "2 cells of InSe(0001) on 2 of PbS(111), with [11-20] along [10-1], in 30.6 Å² and 52 atoms; the film is strained by +4.4% and +4.4% in the plane and −3.0% along its normal", "values": {"valence_offset_eV": -1.18, "conduction_offset_eV": -0.36, "work_of_separation_J_per_m2": 0.27, "shortest_distance_across_A": 3.51, "interface_dipole_eV": 0.56, "alignment": "a broken gap (type III), with the lower conduction edge in InSe and the higher valence edge in PbS"}, "standard_errors": {"valence_offset_eV": 0.2, "conduction_offset_eV": 0.2, "interface_dipole_eV": 0.2}, "definitions": {"valence_offset_eV": "The film's valence edge less the substrate's.", "conduction_offset_eV": "The film's conduction edge less the substrate's.", "work_of_separation_J_per_m2": "The energy to part the interface into two relaxed slabs, with the film still strained.", "shortest_distance_across_A": "The shortest distance between an atom of the substrate and one of the film.", "interface_dipole_eV": "How far joining raises the film's levels against the substrate's, from where a common vacuum level puts them.", "standard_errors": "Rough allowances for tied endings, a field in a slab, charge in r²SCAN's bands or a semimetal's gap on the k-mesh. They aren't statistical, and leave out the method's own error."}, "search": ["the learned potential PET-MAD, with D3's dispersion, relaxed 32 placings, and has a work of separation of 0.35 J/m² for this one", "PbS(111) is made neutral by a partly filled outer plane, and ends, before relaxing and in 2 cells of its face, in Pb, S₂ at 1.7 Å", "InSe ends, before relaxing and in one cell of its face, in Se, In at 1.3 Å"], "other_endings": [], "bonding": "shortest distance across 3.51 Å (Se–Pb, the film's atom first); contacts within 1.17 times their covalent radii and 0.7 Å of both atoms' shortest: none", "structure": {"cell_A": [[4.203, 0.0, 0.0], [0.0, 7.28, 0.0], [0.0, 0.0, 60.48]], "symbols": "Pb S S Pb Pb S S Pb Pb S S Pb Pb S S Pb Pb S S Pb Pb S S Pb Pb S S Pb Se In In Se Se In In Se Se In In Se Se In In Se Se In In Se Se In In Se", "substrate_atoms": 28, "positions_from_the_learned_potential_A": [[2.11, 6.24, 6.5], [0.0, 5.03, 7.81], [2.1, 1.09, 8.02], [4.2, 0.05, 9.65], [2.11, 3.64, 9.66], [2.1, 5.99, 11.42], [0.0, 2.51, 11.33], [2.1, 1.21, 13.11], [0.0, 4.85, 13.11], [0.0, 0.0, 14.82], [2.1, 3.64, 14.82], [0.0, 2.43, 16.54], [2.1, 6.07, 16.54], [2.1, 1.21, 18.25], [0.0, 4.85, 18.25], [2.1, 3.64, 19.97], [0.0, 0.0, 19.97], [0.0, 2.43, 21.69], [2.1, 6.07, 21.69], [0.0, 4.85, 23.4], [2.1, 1.21, 23.4], [2.1, 3.71, 25.04], [4.2, 7.21, 25.12], [2.1, 6.1, 26.86], [4.2, 2.38, 26.86], [4.2, 4.73, 28.59], [2.1, 1.3, 28.45], [2.1, 3.51, 29.93], [2.09, 6.08, 53.98], [4.19, 4.87, 52.81], [4.18, 4.86, 50.01], [2.08, 6.08, 48.84], [4.18, 4.86, 45.77], [2.08, 6.07, 44.61], [2.08, 6.08, 41.81], [4.18, 4.87, 40.64], [2.08, 6.08, 37.57], [4.18, 4.87, 36.41], [4.19, 4.92, 33.61], [2.09, 6.09, 32.37], [4.19, 2.44, 53.98], [2.09, 1.23, 52.81], [2.08, 1.22, 50.01], [4.18, 2.44, 48.84], [2.08, 1.22, 45.77], [4.18, 2.43, 44.61], [4.18, 2.44, 41.81], [2.08, 1.23, 40.64], [4.18, 2.44, 37.57], [2.08, 1.22, 36.43], [2.09, 1.19, 33.62], [4.19, 2.45, 32.45]], "relaxed_positions_A": [[2.11, 6.24, 6.5], [0.0, 5.03, 7.81], [2.1, 1.09, 8.02], [4.2, 0.05, 9.65], [2.11, 3.64, 9.66], [2.1, 5.99, 11.42], [0.0, 2.51, 11.33], [2.1, 1.21, 13.11], [0.0, 4.85, 13.11], [0.0, 0.0, 14.82], [2.1, 3.64, 14.82], [0.0, 2.43, 16.54], [2.1, 6.07, 16.54], [2.1, 1.21, 18.25], [0.0, 4.85, 18.25], [2.1, 3.64, 19.97], [0.0, 0.0, 19.97], [0.0, 2.43, 21.69], [2.1, 6.07, 21.69], [0.0, 4.85, 23.4], [2.1, 1.21, 23.4], [2.1, 3.71, 25.09], [4.2, 7.23, 25.15], [2.1, 6.08, 26.81], [4.2, 2.36, 26.86], [4.2, 4.77, 28.61], [2.1, 1.29, 28.49], [2.1, 3.52, 29.88], [2.1, 6.07, 53.97], [4.2, 4.86, 52.79], [4.19, 4.86, 50.0], [2.09, 6.07, 48.83], [4.19, 4.85, 45.76], [2.09, 6.07, 44.59], [2.09, 6.07, 41.8], [4.19, 4.86, 40.63], [2.09, 6.07, 37.56], [4.19, 4.87, 36.39], [4.19, 4.88, 33.59], [2.09, 6.08, 32.4], [4.2, 2.43, 53.97], [2.1, 1.22, 52.79], [2.09, 1.22, 50.0], [4.19, 2.43, 48.83], [2.09, 1.21, 45.76], [4.19, 2.43, 44.59], [4.19, 2.43, 41.8], [2.09, 1.22, 40.63], [4.19, 2.43, 37.56], [2.09, 1.22, 36.41], [2.09, 1.18, 33.62], [4.19, 2.42, 32.47]], "largest_force_eV_per_A": 0.013}, "notes_on_the_results": {"warnings": ["PbS's bare levels, and so the dipole, are those of its partly filled plane, and may be far from a real surface's. So may the line-up, where the crystals hardly bond.", "Spin–orbit coupling may close or invert PbS's gap, so its edges may be out by a few tenths of an eV.", "In r²SCAN's narrower gaps the two crystals' bands overlap, so charge that passes between them may make the offsets too small.", "The comparison with measurements had no search of the whole zone, and took every spin–orbit shift from r²SCAN, so it doesn't test how the edges of PbS are found here."]}, "run_times": ["structure search with the learned potential PET-MAD and D3 (52 atoms): 120 s on 16 vCPUs (AMD EPYC).", "r²SCAN+rVV10 potentials and edges of a bulk crystal in our DFT code, 2 runs (2 to 8 atoms): 5 to 8 s each on 16 vCPUs (AMD EPYC, Intel Xeon).", "HSE06 band edges of a bulk crystal in our DFT code, 2 runs (2 to 8 atoms): 8 to 14 s each on 16 vCPUs (AMD EPYC, Intel Xeon).", "r²SCAN+rVV10 relaxation of a slab in our DFT code, 3 runs (24 to 52 atoms): 30 to 179 s each on 16 vCPUs (AMD EPYC, Intel Xeon).", "r²SCAN+rVV10 single point of a slab in our DFT code, 3 runs (24 to 52 atoms): 28 to 107 s each on 16 vCPUs (AMD EPYC, Intel Xeon).", "HSE06 band edges of PbS, at listed points and over the zone, in our DFT code (2 atoms): 9 s on 16 vCPUs (AMD EPYC).", "HSE06 band edges of PbS over the zone, without and with spin–orbit coupling, each started from r²SCAN, in our DFT code (2 atoms): 54 s on 16 vCPUs (Intel Xeon).", "HSE06 band edges of InSe, at listed points and over the zone, in our DFT code (8 atoms): 12 s on 16 vCPUs (Intel Xeon)."]}